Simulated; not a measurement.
{"material": "P4/mmm TiAl(110) on I-4 ZnIn₂Se₄(100)", "family": "metals on semiconductors and insulators", "design": {"substrate": "ZnIn2Se4", "film": "TiAl", "fit": 1}, "method": "One abrupt interface between two stoichiometric slabs in vacuum, at 0 K, with the film strained to the substrate. Indices are on the axes of each space group's standard setting. Each crystal was relaxed beforehand in r²SCAN+rVV10 in VASP. The learned potential PET-MAD ranked its faces and endings, and with D3 chose the arrangement, and but for magnetic metals and some other magnets set the film's thinning and inner displacements and each slab's far face, which DFT holds as they are. r²SCAN+rVV10 in our DFT code (PAW, 480 eV, dipole correction) relaxed up to 6 Å on each side of the interface, and the same atoms of each slab alone, for up to three pairs of endings. The values are those of the pair with the highest work of separation less the cost of its two cuts, which is the potential's less what the bare slabs gain in DFT. Band edges are those of the unstrained bulk crystals in HSE06, plus any spin–orbit shift from r²SCAN in VASP, lined up by the atoms' potentials in each slab's middle, and followed to the interface along any field there.", "check_against_measurements": {"summary": "The barriers were compared with published measurements on 249 pairs, whatever face was measured and with a pair's two barriers related by its measured gap, and were 0.45 eV off for electrons and 0.53 for holes (root mean square), with the largest misses on wide gaps. Their differences between two substrates under one metal beat predicting none, though for electrons only narrowly without the gaps of over 5 eV, but those between two metals on one substrate didn't: they were 0.44 eV off against 0.38, though 70% of those measured at 0.2 eV or more had the right sign. The works were compared with those of 62 pairs, mostly from liquid drops on ceramics or glass and then raised by 28% (the median by which the solid metals' calculated surface energies exceed their liquids' measured surface tensions), and were 0.76 J/m² too high on average, most of all on nitrides, SiC and diamond, and their differences were worse than predicting none (1.04 against 0.54 J/m²). The dipole is unchecked. Where two metals' barriers were calculated to differ by 0.65 eV or more, the measured difference was typically a third of that, so a ranking of metals is the calculation's, and may not hold in real contacts. The 25 electron barriers that were calculated at 0.6 eV or less, with 1.5 eV or more for holes, were 0.5 eV too low on average. About a fifth of the library was added after this comparison: most of its magnets, ordered alloys and semimetals, every crystal of over 24 atoms, and those with Pr, Nd or a noble gas. Eleven electron barriers with those metals, seven of them Cr's, were then 0.77 eV off, or 0.43 without Cr on BN, which was 2.2 eV too low. Three more were stopped unfinished.", "properties": {"electron barrier": {"bar": "missed, with an error in a change of substrate of 0.63 eV, against a bar of 0.40 and 1.31 for predicting no change", "least_change_taken_as_resolved": "0.65 eV"}, "hole barrier": {"bar": "missed, with an error in a change of substrate of 0.80 eV, against a bar of 0.40 and 1.71 for predicting no change", "least_change_taken_as_resolved": "0.8 eV"}}, "failed": {"a barrier's change between two metals on one substrate": "an error of 0.44 eV, against a bar of 0.40 and 0.38 for predicting no change", "work of separation": "an error in a change of 1.04 J/m², against a bar of 0.45 and 0.54 for predicting no change"}}, "known_limit": "Against measurements of liquid metals on crystals with a gap, this method's works of separation did worse than predicting no change. They are those of ideal, clean faces, and can be many times the measured ones, above all on diamond, SiC and nitrides. Our DFT code often warns that a k-mesh, which is shifted off Γ, lacks the crystal's symmetry. For 107 bulk crystals with that warning, the HSE06 gaps were within 0.1 eV of VASP's. Its effect on the slabs is untested.", "warnings": ["Nothing tests how far the two crystals would react in time, or whether this interface could be grown. Other faces, endings or oxygen contents can give very different values."], "caution": "Some of these results are doubtful; see the notes after them.", "substrate": {"formula": "ZnIn2Se4", "space_group": "I-4", "lattice_lengths_A": [5.704, 5.704, 11.548], "face": "(100)", "cells_in_the_ending": 1, "outer_planes_before_relaxing": "Se₂, ZnIn₂ at 1.6 Å, Se₃ at 3.0 Å (the cut goes through a plane of Se₃, and leaves it partly filled, with Se₂)", "on_the_relaxed_bare_face": "each element's outermost atom lies at a depth of 0.0 Å for Se, 1.3 Å for In and 2.0 Å for Zn", "hse06_gap_eV": 1.82, "r2scan_rvv10_gap_without_spin_orbit_coupling_eV": 1.47, "spin_orbit_coupling_included": true, "bare_ionisation_energy_eV": 6.76, "bare_electron_affinity_eV": 4.95}, "film": {"formula": "TiAl", "space_group": "P4/mmm", "lattice_lengths_A": [2.806, 2.806, 4.061], "face": "(110)", "cells_in_the_ending": 1, "outer_planes_before_relaxing": "TiAl, TiAl at 2.0 Å", "on_the_relaxed_bare_face": "each element's outermost atom lies at a depth of 0.0 Å for Al and 0.0 Å for Ti", "note": "The lattice lengths are the unstrained crystal's, and the bare levels the strained film's.", "bare_work_function_eV": 4.17}, "fit": "4 cells of TiAl(110) on 1 of ZnIn₂Se₄(100), with [1-1-1] along [010], in 65.9 Å² and 104 atoms; the film is strained by +2.4% and −0.2% in the plane and −1.0% along its normal", "values": {"electron_barrier_eV": 0.29, "hole_barrier_eV": 1.53, "work_of_separation_J_per_m2": 1.5, "shortest_distance_across_A": 2.59, "interface_dipole_eV": -1.06}, "standard_errors": {}, "definitions": {"electron_barrier_eV": "The substrate's conduction edge less the Fermi level.", "hole_barrier_eV": "The Fermi level less the substrate's valence edge.", "work_of_separation_J_per_m2": "The energy to part the interface into two relaxed slabs, with the film still strained.", "shortest_distance_across_A": "The shortest distance between an atom of the substrate and one of the film.", "interface_dipole_eV": "How far joining raises the film's levels against the substrate's, from where a common vacuum level puts them."}, "search": ["the learned potential PET-MAD, with D3's dispersion, relaxed 32 placings, and has a work of separation of 1.65 J/m² for this one", "ZnIn₂Se₄ ends, before relaxing and in one cell of its face, in Se₂, ZnIn₂ at 1.6 Å, Se₃ at 3.0 Å (the cut goes through a plane of Se₃, and leaves it partly filled, with Se₂)", "TiAl ends, before relaxing and in one cell of its face, in TiAl, TiAl at 2.0 Å", "TiAl's (110) is (100) on the fcc-like axes that are often used for it"], "other_endings": [], "bonding": "shortest distance across 2.59 Å (Al–Se, the film's atom first); contacts within 1.17 times their covalent radii and 0.7 Å of both atoms' shortest: Al–Se 6.1 per nm² at 2.59–2.81 Å, Ti–Se 6.1 per nm² at 2.61–2.66 Å, Al–Zn 1.5 per nm² at 2.62 Å, Al–In 1.5 per nm² at 2.94 Å, Ti–Zn 3.0 per nm² at 2.99–3.19 Å, Ti–In 1.5 per nm² at 3.07 Å", "structure": {"cell_A": [[5.704, 0.0, 0.0], [0.0, 11.548, 0.0], [0.0, 0.0, 48.0]], "symbols": "Se Se Zn In In Se Se Se Se Zn In In Se Se Se Se Zn In In Se Se Se Se Zn In In Se Se Se Se Zn In In Se Se Se Se Zn In In Se Se Se Se Zn In In Se Se Se Se Zn In In Se Se Ti Al Ti Al Ti Al Ti Al Ti Al Ti Al Ti Al Ti Al Ti Al Ti Al Ti Al Ti Al Ti Al Ti Al Ti Al Ti Al Ti Al Ti Al Ti Al Ti Al Ti Al Ti Al Ti Al Ti Al", "substrate_atoms": 56, "positions_from_the_learned_potential_A": [[4.33, 10.2, 6.96], [1.54, 7.04, 7.01], [2.51, 6.18, 8.92], [3.22, 11.06, 9.01], [0.02, 8.53, 8.33], [1.35, 4.26, 9.88], [4.47, 1.53, 10.01], [4.18, 7.36, 10.16], [1.33, 9.95, 10.26], [0.01, 0.02, 11.54], [5.69, 5.77, 11.53], [2.84, 2.9, 11.53], [4.2, 10.03, 12.76], [1.62, 7.29, 12.88], [1.23, 1.52, 13.03], [4.35, 4.26, 13.15], [2.85, 5.77, 14.38], [2.85, 0.0, 14.38], [5.7, 8.66, 14.38], [1.35, 4.26, 15.61], [4.48, 1.52, 15.73], [4.08, 7.29, 15.88], [1.5, 10.03, 16.0], [5.7, 0.0, 17.23], [5.7, 5.77, 17.23], [2.85, 2.89, 17.23], [4.2, 10.03, 18.46], [1.62, 7.29, 18.58], [1.23, 1.52, 18.73], [4.35, 4.26, 18.86], [2.85, 5.77, 20.08], [2.85, 0.0, 20.08], [5.7, 8.66, 20.08], [1.35, 4.26, 21.31], [4.48, 1.52, 21.43], [4.08, 7.29, 21.59], [1.5, 10.03, 21.71], [5.7, 0.0, 22.94], [5.7, 5.77, 22.94], [2.85, 2.89, 22.94], [4.2, 10.03, 24.16], [1.62, 7.29, 24.29], [1.25, 1.5, 24.49], [4.37, 4.24, 24.58], [2.96, 5.86, 25.74], [2.72, 11.37, 25.83], [5.65, 8.62, 25.76], [1.31, 4.63, 27.05], [4.6, 1.05, 27.17], [4.21, 7.23, 27.39], [1.36, 9.87, 27.58], [5.14, 10.89, 29.0], [0.92, 6.75, 28.77], [3.08, 2.99, 27.89], [1.74, 1.53, 29.7], [4.53, 4.31, 29.7], [4.6, 1.47, 41.03], [1.75, 1.47, 41.04], [3.18, 0.03, 39.08], [0.33, 0.03, 39.13], [4.61, 1.47, 37.14], [4.61, 10.13, 37.14], [3.18, 0.01, 35.22], [0.33, 0.02, 35.19], [4.59, 1.45, 33.24], [4.6, 10.1, 33.23], [3.21, 11.52, 31.24], [0.28, 11.52, 31.39], [4.6, 7.24, 41.03], [1.75, 7.24, 41.04], [3.18, 5.8, 39.08], [0.33, 5.8, 39.13], [4.61, 7.24, 37.14], [4.61, 4.36, 37.14], [3.18, 5.81, 35.22], [0.33, 5.81, 35.19], [4.62, 7.27, 33.24], [4.61, 4.38, 33.31], [3.17, 5.85, 31.31], [0.36, 5.84, 31.47], [1.75, 4.36, 41.03], [4.6, 4.36, 41.04], [0.33, 2.91, 39.08], [3.18, 2.92, 39.13], [1.76, 4.36, 37.14], [1.76, 1.47, 37.14], [0.33, 2.91, 35.22], [3.18, 2.91, 35.2], [1.77, 4.36, 33.26], [1.74, 1.44, 33.28], [0.3, 2.92, 31.35], [3.16, 2.91, 31.45], [1.75, 10.13, 41.03], [4.6, 10.13, 41.04], [0.33, 8.69, 39.08], [3.18, 8.69, 39.13], [1.76, 10.13, 37.14], [1.76, 7.25, 37.14], [0.33, 8.69, 35.22], [3.18, 8.69, 35.19], [1.75, 10.12, 33.21], [1.77, 7.28, 33.24], [0.35, 8.67, 31.16], [3.2, 8.7, 31.29]], "relaxed_positions_A": [[4.33, 10.2, 6.96], [1.54, 7.04, 7.01], [2.51, 6.18, 8.92], [3.22, 11.06, 9.01], [0.02, 8.53, 8.33], [1.35, 4.26, 9.88], [4.47, 1.53, 10.01], [4.18, 7.36, 10.16], [1.33, 9.95, 10.26], [0.01, 0.02, 11.54], [5.69, 5.77, 11.53], [2.84, 2.9, 11.53], [4.2, 10.03, 12.76], [1.62, 7.29, 12.88], [1.23, 1.52, 13.03], [4.35, 4.26, 13.15], [2.85, 5.77, 14.38], [2.85, 0.0, 14.38], [5.7, 8.66, 14.38], [1.35, 4.26, 15.61], [4.48, 1.52, 15.73], [4.08, 7.29, 15.88], [1.5, 10.03, 16.0], [5.7, 0.0, 17.23], [5.7, 5.77, 17.23], [2.85, 2.89, 17.23], [4.2, 10.03, 18.46], [1.62, 7.29, 18.58], [1.23, 1.52, 18.73], [4.35, 4.26, 18.86], [2.85, 5.77, 20.08], [2.85, 0.0, 20.08], [5.7, 8.66, 20.08], [1.35, 4.26, 21.31], [4.48, 1.52, 21.43], [4.08, 7.29, 21.59], [1.5, 10.03, 21.71], [5.7, 0.0, 22.94], [5.7, 5.77, 22.94], [2.85, 2.89, 22.94], [4.2, 10.03, 24.16], [1.62, 7.29, 24.29], [1.25, 1.51, 24.48], [4.36, 4.24, 24.57], [2.94, 5.86, 25.76], [2.74, 11.38, 25.84], [5.63, 8.61, 25.77], [1.29, 4.67, 27.12], [4.63, 1.02, 27.19], [4.23, 7.19, 27.38], [1.36, 9.89, 27.56], [5.13, 10.84, 29.05], [1.06, 6.87, 28.82], [3.08, 2.99, 27.84], [1.77, 1.53, 29.7], [4.49, 4.29, 29.7], [4.59, 1.47, 41.08], [1.74, 1.47, 41.09], [3.17, 0.03, 39.13], [0.32, 0.03, 39.18], [4.6, 1.47, 37.19], [4.6, 10.13, 37.19], [3.17, 0.01, 35.26], [0.32, 0.02, 35.22], [4.58, 1.46, 33.27], [4.59, 10.1, 33.25], [3.22, 11.49, 31.26], [0.29, 11.55, 31.41], [4.59, 7.24, 41.08], [1.74, 7.24, 41.09], [3.17, 5.8, 39.13], [0.32, 5.8, 39.18], [4.6, 7.24, 37.19], [4.6, 4.36, 37.19], [3.17, 5.82, 35.26], [0.31, 5.8, 35.23], [4.6, 7.26, 33.28], [4.6, 4.38, 33.31], [3.13, 5.86, 31.32], [0.34, 5.81, 31.47], [1.74, 4.35, 41.08], [4.59, 4.36, 41.09], [0.32, 2.91, 39.13], [3.17, 2.91, 39.18], [1.74, 4.35, 37.19], [1.74, 1.47, 37.19], [0.32, 2.91, 35.27], [3.17, 2.91, 35.24], [1.76, 4.34, 33.29], [1.74, 1.44, 33.3], [0.3, 2.92, 31.34], [3.16, 2.9, 31.44], [1.74, 10.13, 41.08], [4.59, 10.13, 41.09], [0.32, 8.69, 39.13], [3.17, 8.69, 39.18], [1.74, 10.13, 37.19], [1.74, 7.24, 37.19], [0.32, 8.69, 35.25], [3.17, 8.69, 35.23], [1.75, 10.12, 33.25], [1.76, 7.28, 33.26], [0.36, 8.67, 31.2], [3.2, 8.69, 31.27]], "largest_force_eV_per_A": 0.021}, "notes_on_the_results": {"warnings": ["ZnIn₂Se₄'s bare levels, and so the dipole, are those of its partly filled plane, and may be far from a real surface's. So may the line-up, where the crystals hardly bond.", "The joined cell has rearranged, moving an atom of In in ZnIn₂Se₄ by 1.5 Å, and another search could end elsewhere.", "The crystals have begun to react or mix, and the values include that. These atoms have lost at least half of their shortest bonds to their own crystal, and are bonded to the other: 1 Se of ZnIn₂Se₄ (from Zn to Ti) and 1 Se of ZnIn₂Se₄ (from In to Al)."]}, "run_times": ["structure search with the learned potential PET-MAD and D3 (104 atoms): 284 s on 16 vCPUs (Intel Xeon).", "r²SCAN+rVV10 potentials and edges of a bulk crystal in our DFT code (7 atoms): 6 s on 16 vCPUs (AMD EPYC).", "HSE06 band edges of a bulk crystal in our DFT code (7 atoms): 12 s on 16 vCPUs (AMD EPYC).", "r²SCAN+rVV10 relaxation of a slab in our DFT code, 3 runs (48 to 104 atoms): 31 to 715 s each on 16 vCPUs (AMD EPYC, Intel Xeon).", "r²SCAN+rVV10 single point of a slab in our DFT code, 3 runs (48 to 104 atoms): 29 to 660 s each on 16 vCPUs (AMD EPYC, Intel Xeon)."]}